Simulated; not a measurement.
{"property": "local vibrational modes of a defect", "host": "bixbyite In₂O₃", "formula": "In2O3", "defect": "an interstitial O", "symbol": "O_i", "charge": "+1", "space_group_of_the_host": "Ia-3", "series": ["Local modes of an interstitial atom in bixbyite In₂O₃", "Local modes of O_i in bixbyite In₂O₃, by charge", "Local modes of O_i(+1) across hosts"], "method": "Every value is calculated by DFT, and not measured, in the plane-wave PAW program VASP 6.6.1, and is in the meta-GGA r²SCAN unless it's under another method's name. The cell has 80 sites, on the lattice of r²SCAN in our DFT code, with one mean-value k-point, a cutoff of 500 eV and the PAW files In_d and O_GW_new. Its charge has a uniform background, and its forces no correction for that. Each run began with a rough one in PBEsol, from neutral atoms, whose mismatch in charge can set off a BRMIX warning there. The form and spin that it starts from were the lowest at this charge in HSE06, in a search of many sites, shapes and spins in our DFT code, on an earlier build, in which this charge is stable for some Fermi levels. That leaves out states whose carrier spreads into the host's bands. Such a search misses a lower form in about 4% of cases. r²SCAN relaxed that start, and moved the light atom (O#1) by ±0.02 Å along three axes. The other force constants began as the perfect supercell's in r²SCAN, with guessed springs for new bonds. Those that a local mode needs were then calculated, by further moves along it, until at least 95% of it lay along calculated moves. That analysis is by our own code. To compare methods, the screened hybrid HSE06 and the GGAs PBEsol and RPBE were each set to relax the defect in that cell, and to move it there along the highest of those modes, up to three (only the highest of a degenerate set), allowing for a small change in their shape. All keep that one lattice. Each method's own would change its values. There is no dispersion term, spin–orbit coupling, temperature or zero-point expansion of the lattice.", "lab_check": "For modes of heavier atoms, r²SCAN passed a check against 45 measured lines in semiconductors, with none in an oxide. It found no mode for one. Its harmonic values of the rest were 2.0% off on average and 9% at worst, and its changes between defects in one host were 8% off, with the right sign in 269 of the 270 that were over 3%. HSE06 was about 2% off, and PBEsol and RPBE 3 to 4% too low. Over both H and heavier atoms, 45 isotope shifts were 4.6% off. Most of the measured lines were read in abstracts, reviews and tables, and no mode in a gap of the host's bands was among them.", "known_error": "In 95 defects in oxides, nitrides and other crystals with wide gaps, a cell of about twice this size changed local modes by 0.5% on average and 2.6% at most, but for one that relaxed otherwise. A 2×2×2 k-mesh changed those of about 120 defects by 0.2% on average and 3% at most. Harder PAW files at 950 eV changed 115 defects' modes by 0.5% on average and 7% at most. Moving every atom changed three defects' by at most 0.2%. A mode near a band's edge can count as local in one cell and not in another, and one can be missed if it's weakly localised, above all in a gap, or if it lies mostly on a displaced neighbour. Under 1,000 cm⁻¹ HSE06's values, which come from its forces, are now and then rough. ", "definitions": "A local mode here lies outside the perfect crystal's phonon bands (over 1% above their top, or in a gap and 2.5% clear of them), and has at least 30% of its kinetic energy on the light atoms and their neighbours. The defect's other atoms may have modes of their own, which are given apart, and only where they were calculated and lie over 2% above the bands. The point group is that of the atoms within about 3 Å of the defect, to 0.05 Å. Modes that it makes degenerate are given as one, at their mean, since the cell's shape and its k-points can split them, and can lower the point group too. Wavenumbers are harmonic unless they're called anharmonic, and are for each element's commonest isotope. Whether a mode shows in infrared absorption or Raman scattering isn't calculated. A light atom's force constants and own wavenumbers are with every other atom held, along its three principal axes, and aren't lines of a spectrum. Its quartiles are those of the wavenumbers among which its kinetic energy along that axis is shared once all atoms move. Inside the host's bands these are rough, since they rest mostly on the perfect crystal's force constants, and are no sharp lines. A small v is a vacancy.", "notes": ["The perfect host's force constants were calculated with the PAW file In_d_GW in place of In_d."], "structure_in_r²SCAN": {"shape": "One O lies 0.97 Å from a 4-fold site of O, with 1 O at 1.36 Å and 2 In at 2.18 to 2.27 Å. Of the host's other atoms, these have drawn apart: In–O from 2.21 to 3.02 Å.", "point_group": "C1", "atoms_Å": {"O#1": "0.000 0.000 0.000", "O#2": "-0.667 1.169 -0.192", "In#3": "1.556 0.051 1.521", "In#4": "-1.306 -0.288 -1.832"}, "largest_force_left_eV/Å": 0.006}, "electrons_in_r²SCAN": {"net_spin_μB": 1, "moments_in_the_atoms'_spheres_μB": {"O#1": 0.45, "O#2": 0.26}, "least_gap_within_one_spin_at_the_k_point_eV": 0.66, "energies_of_other_net_spins_above_it_unrelaxed_eV": {"3 μB": 2.6}}, "top_of_the_host's_phonon_bands_in_r²SCAN": "628 cm⁻¹, from the force constants of a perfect cell of 160 sites. Those lack the long-range field of the longest longitudinal optical waves, which may lie higher, or in a gap. Without that field a gap among the optical bands can also close, and a mode in it then isn't listed.", "local_modes": [{"r²SCAN_wavenumber_cm⁻¹": 1045, "degeneracy": 1, "lies": "66% above the host's phonon bands", "motion": "It mainly stretches O#2–O#1.", "shares_of_its_kinetic_energy": {"O#1": 0.5, "O#2": 0.49}, "moves_for_a_longest_of_1": {"O#1": "0.56 -0.80 0.22", "O#2": "-0.49 0.86 -0.04"}, "changes_of_bonds_with_those_moves": {"O#1–O#2": 1.98, "O#1–In#3": -0.53, "O#1–In#4": 0.41}, "direction_of_O#1's_move": "16° from a ⟨110⟩ direction", "isotopes_in_r²SCAN": [{"change": "¹⁸O in place of ¹⁶O at O#1", "wavenumber_cm⁻¹": 1016, "shift_cm⁻¹": -29.4}, {"change": "¹⁸O in place of ¹⁶O at O#2", "wavenumber_cm⁻¹": 1016, "shift_cm⁻¹": -28.8}], "by_method_cm⁻¹": {"r²SCAN": 1045, "HSE06": 1282, "PBEsol": 1000, "RPBE": 973}, "methods'_range_as_%_of_their_mean": 28.8}], "light_atoms_in_r²SCAN": [{"atom": "O#1", "neighbours_Å": {"O#2": 1.36, "In#3": 2.177, "In#4": 2.268}, "principal_axes": [{"axis": "-0.58 0.77 -0.26", "force_constant_eV/Å²": 33.8, "own_wavenumber_cm⁻¹": 758, "quartiles_cm⁻¹": [190, 620, 1050]}, {"axis": "0.39 0.55 0.74", "force_constant_eV/Å²": 10.4, "own_wavenumber_cm⁻¹": 420, "quartiles_cm⁻¹": [390, 440, 460]}, {"axis": "0.71 0.32 -0.62", "force_constant_eV/Å²": 2.4, "own_wavenumber_cm⁻¹": 202, "quartiles_cm⁻¹": [160, 180, 210]}]}], "bonds_by_method_Å": {"O#1–O#2": {"r²SCAN": 1.36, "HSE06": 1.311, "PBEsol": 1.376, "RPBE": 1.389}}, "host_crystal": {"primitive_cell_Å": ["5.0785 5.0785 5.0785", "5.0785 -5.0785 -5.0785", "-5.0785 5.0785 -5.0785"], "supercell_matrices": {"80 sites": [[1, 0, 1], [0, 1, 1], [-1, -1, 0]]}}, "run_times": ["r²SCAN relaxation, force constants and local modes, in VASP, in the small cell (81 atoms): 1,932 s on 16 vCPUs (AMD EPYC).", "HSE06 relaxation and displacements, in VASP, in the small cell (81 atoms): 7,266 s on 32 vCPUs (Intel Xeon).", "PBEsol relaxation and displacements, in VASP, in the small cell (81 atoms): 1,495 s on 16 vCPUs (AMD EPYC).", "RPBE relaxation and displacements, in VASP, in the small cell (81 atoms): 1,273 s on 16 vCPUs (AMD EPYC).", "r²SCAN single point at another spin, in VASP, in the small cell (81 atoms): 338 s on 16 vCPUs (AMD EPYC)."]}